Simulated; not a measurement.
{"formula": "Sb7O5F11", "space_group": "C2", "property": "Bader charges", "method": {"name": "r²SCAN, with Bader's analysis of the density", "program": "our DFT code", "known_error": "In our tests on over 100 crystals, our DFT code's and VASP's mean charges of an element differed by 0.01 e in the median, and by about 0.3 e at most, in perchlorates, where our DFT code's match a calculation with all the electrons."}, "notes": ["Sites are numbered by element in the order of the structure's list, and are given only where an element's atoms differ by 0.05 e or more.", "A Bader charge is not an oxidation state: in a salt it's usually smaller, and in an alloy it also counts how the atoms share the space.", "Our own script averages the atoms' charges, and gives any maximum of the density on a bond between two like atoms of a non-metal or metalloid to those atoms.", "The values leave out spin–orbit coupling.", "The remaining notes are on the crystal's structure and ground state.", "The gap in r²SCAN is typically 20 to 30% too narrow, by our tests."], "caution": "The crystal's structure or ground state is in some doubt; see the notes after the results.", "structure": {"cell": {"a": 14.821, "b": 5.618, "c": 9.091, "beta": 103.9}, "sites": [["Sb", "2a", 0, 0, 0], ["Sb", "4c", 0.0687, 0.3197, 0.7304], ["Sb", "4c", 0.1062, 0.8945, 0.4253], ["Sb", "4c", 0.2072, 0.3289, 0.1603], ["O", "2b", 0, 0.0256, 0.5], ["O", "4c", 0.0376, 0.1176, 0.2405], ["O", "4c", 0.0996, 0.2308, 0.9764], ["F", "2b", 0, 0.491, 0.5], ["F", "4c", -0.0031, 0.5924, 0.2108], ["F", "4c", 0.1533, 0.8226, 0.676], ["F", "4c", 0.1774, 0.1854, 0.4912], ["F", "4c", 0.2116, 0.7259, 0.9669], ["F", "4c", 0.2096, -0.0027, 0.2244]], "relaxed_in": "r²SCAN", "starting_structure": "a guess, made by putting other elements into another crystal's structure, and relaxing or resizing it with learned potentials"}, "values": {"mean_charges_e": {"Sb": 2.13, "O": -1.29, "F": -0.77}, "charges_of_unlike_sites_e": {"Sb1": 2.04, "Sb2": 2.12, "Sb3": 2.15, "Sb4": 2.17}, "mean_basin_volumes_Å3": {"Sb": 19.6, "O": 13.3, "F": 14.9}}, "ground_state": {"method": "r²SCAN", "program": "our DFT code", "energy_above_hull_meV_per_atom": 24, "magnetic_order": "none"}, "notes_on_the_results": {"notes": ["The remaining notes are on the crystal's structure and ground state.", "The crystal's relaxation moved far from the starting structure."]}, "run_times": {"this_property": ["Our DFT code, r²SCAN single point with Bader charges (23 atoms, 120 k-points): 27 s on 16 vCPUs (AMD EPYC)."]}}